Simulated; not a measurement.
{"series": "Wet etching by HF with H₃PO₄, with 3 further water molecules: SiF–NHSiH₃, with F or NHSiH₃ on the centre", "what_changes": "the number of NHSiH₃ groups on the centre", "about": "These values are gathered from the members' own records, and the series may have further members that aren't given here. A pair of members is compared in the methods that have both. The methods disagree on it if two put it in opposite orders, each by more than any stated margin, and it's otherwise too close to tell if one is within that margin. Signs are counted likewise. A percentage is null where the mean size is within the margin. Agreement between methods doesn't show that they're right.", "quantities": [{"quantity": "the free-energy barrier at 25 °C, in kJ/mol, as the largest rise from the separate reactants, their complex or an intermediate", "methods_and_checks": ["Each cluster is a free molecule, whose name gives the bond that breaks after a dash, or as atoms 1 and 2 of its SMILES, and one step's rate isn't a film's etch rate. The functionals' values are def2-TZVPD single points by PySCF 2.15.1, in SMD water unless another continuum is named, on B3LYP-D4's structures, which a learned potential proposed, and with B3LYP-D4's vibrations. Any CCSD(T) is Psi4 1.11's DLPNO, with MP2's correction to the basis limit and ωB97M-V's solvation. The separate reactants are the cluster alone, and the etchant with its waters, each at 1 mol/L but for water, which is pure. Every method's barrier is along the path whose top is the lowest found by ωB97M-V, though it may start from a minimum beside that path, and every method's highest free energy is on that same path, which needn't be the lowest by the other methods. These calculations missed their check against measurements. ωB97M-V's barriers are 13 kJ/mol (17%) off on average for molecules in water, and order 49 of 53 clearly different pairs rightly, but its differences are about as far off as the measured ones are large. Against films' etch rates it's 27 kJ/mol (30%) off for Si, Ge and their compounds, and 44 (54%) too low for metals' oxides. It orders only 24 of 35 clear pairs of films rightly, and wrongly makes nitride faster than silica in dilute HF, and Ge slower than Si in H₂O₂.", "The etchant's parts start together, and the cost of bringing them together from a dilute bath is left out."], "members": [{"member": "SiF₃–NHSiH₃", "note": "Associative. Its zero leaves out the coming together of HF and H₃PO₄ from a dilute bath, whose free energy is +3 kJ/mol by ωB97M-V at 1 mol/L, from three waters round each. Its record lists a doubt.", "ωB97M-V": 54.6, "PBE0-D3(BJ)": 52.1, "r²SCAN-D4": 51.1, "LC-ωPBE-D3(BJ)": 58.9, "ωB97M-V in C-PCM": 56.7}, {"member": "Si(NHSiH₃)F₂–NHSiH₃", "note": "Associative. Its zero leaves out the coming together of HF and H₃PO₄ from a dilute bath, whose free energy is +3 kJ/mol by ωB97M-V at 1 mol/L, from three waters round each. Its record lists a doubt.", "ωB97M-V": 44.9, "PBE0-D3(BJ)": 46.6, "r²SCAN-D4": 46.2, "LC-ωPBE-D3(BJ)": 51.1, "ωB97M-V in C-PCM": 53.9}, {"member": "Si(NHSiH₃)₂F–NHSiH₃", "note": "Associative. Its zero leaves out the coming together of HF and H₃PO₄ from a dilute bath, whose free energy is +3 kJ/mol by ωB97M-V at 1 mol/L, from three waters round each. Its record lists a doubt.", "ωB97M-V": 38.8, "PBE0-D3(BJ)": 39.3, "r²SCAN-D4": 33.9, "LC-ωPBE-D3(BJ)": 44.1, "ωB97M-V in C-PCM": 48.8}], "agreement": {"margin": 4.0, "all methods": {"on_each_member's_sign": {"agree": 3, "disagree": 0}, "on_each_pair's_order": {"agree": 2, "disagree": 0, "too_close_to_tell": 1}}, "PBE0-D3(BJ) against ωB97M-V": {"on_each_member's_sign": {"agree": 3, "disagree": 0}, "on_each_pair's_order": {"agree": 3, "disagree": 0}, "mean_difference": -0.1, "mean_absolute_difference_as_percent_of_the_mean_size": 3.4, "mean_absolute_difference_in_changes_between_members_as_percent_of_their_mean_size": 26.6}, "r²SCAN-D4 against ωB97M-V": {"on_each_member's_sign": {"agree": 3, "disagree": 0}, "on_each_pair's_order": {"agree": 3, "disagree": 0}, "mean_difference": -2.37, "mean_absolute_difference_as_percent_of_the_mean_size": 7.0, "mean_absolute_difference_in_changes_between_members_as_percent_of_their_mean_size": 39.2}, "LC-ωPBE-D3(BJ) against ωB97M-V": {"on_each_member's_sign": {"agree": 3, "disagree": 0}, "on_each_pair's_order": {"agree": 3, "disagree": 0}, "mean_difference": 5.27, "mean_absolute_difference_as_percent_of_the_mean_size": 11.4, "mean_absolute_difference_in_changes_between_members_as_percent_of_their_mean_size": 12.0}, "ωB97M-V in C-PCM against ωB97M-V": {"on_each_member's_sign": {"agree": 3, "disagree": 0}, "on_each_pair's_order": {"agree": 2, "disagree": 0, "too_close_to_tell": 1}, "mean_difference": 7.03, "mean_absolute_difference_as_percent_of_the_mean_size": 15.3, "mean_absolute_difference_in_changes_between_members_as_percent_of_their_mean_size": 50.0}}}, {"quantity": "the path's highest free energy above the separate reactants at 25 °C, in kJ/mol", "methods_and_checks": ["Each cluster is a free molecule, whose name gives the bond that breaks after a dash, or as atoms 1 and 2 of its SMILES, and one step's rate isn't a film's etch rate. The functionals' values are def2-TZVPD single points by PySCF 2.15.1, in SMD water unless another continuum is named, on B3LYP-D4's structures, which a learned potential proposed, and with B3LYP-D4's vibrations. Any CCSD(T) is Psi4 1.11's DLPNO, with MP2's correction to the basis limit and ωB97M-V's solvation. The separate reactants are the cluster alone, and the etchant with its waters, each at 1 mol/L but for water, which is pure. Every method's barrier is along the path whose top is the lowest found by ωB97M-V, though it may start from a minimum beside that path, and every method's highest free energy is on that same path, which needn't be the lowest by the other methods. These calculations missed their check against measurements. ωB97M-V's barriers are 13 kJ/mol (17%) off on average for molecules in water, and order 49 of 53 clearly different pairs rightly, but its differences are about as far off as the measured ones are large. Against films' etch rates it's 27 kJ/mol (30%) off for Si, Ge and their compounds, and 44 (54%) too low for metals' oxides. It orders only 24 of 35 clear pairs of films rightly, and wrongly makes nitride faster than silica in dilute HF, and Ge slower than Si in H₂O₂.", "The etchant's parts start together, and the cost of bringing them together from a dilute bath is left out."], "members": [{"member": "SiF₃–NHSiH₃", "ωB97M-V": 34.3, "PBE0-D3(BJ)": 31.6, "r²SCAN-D4": 22.7, "LC-ωPBE-D3(BJ)": 31.3}, {"member": "Si(NHSiH₃)F₂–NHSiH₃", "ωB97M-V": 42.9, "PBE0-D3(BJ)": 43.0, "r²SCAN-D4": 36.7, "LC-ωPBE-D3(BJ)": 42.9, "ωB97M-V in C-PCM": 53.9}, {"member": "Si(NHSiH₃)₂F–NHSiH₃", "ωB97M-V": 38.8, "PBE0-D3(BJ)": 39.3, "r²SCAN-D4": 32.4, "LC-ωPBE-D3(BJ)": 37.8, "ωB97M-V in C-PCM": 48.8}]}]}